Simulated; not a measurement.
{"material": "Fm-3m PbSe(111) on P-3m1 SrZn₂As₂(0001)", "family": "junctions of semiconductors and insulators", "design": {"substrate": "SrZn2As2", "film": "PbSe", "fit": 1}, "method": "One abrupt interface between two stoichiometric slabs in vacuum, at 0 K, with the film strained to the substrate. Indices are on the axes of each space group's standard setting. Each crystal was relaxed beforehand in r²SCAN+rVV10 in VASP. The learned potential PET-MAD ranked its faces and endings, and with D3 chose the arrangement, and but for magnetic metals and some other magnets set the film's thinning and inner displacements and each slab's far face, which DFT holds as they are. r²SCAN+rVV10 in our DFT code (PAW, 480 eV, dipole correction) relaxed up to 6 Å on each side of the interface, and the same atoms of each slab alone, for up to three pairs of endings. The values are those of the pair with the highest work of separation less the cost of its two cuts, which is the potential's less what the bare slabs gain in DFT. Band edges are those of the unstrained bulk crystals in HSE06, plus any spin–orbit shift, lined up by the atoms' potentials in each slab's middle, and followed to the interface along any field there. The spin–orbit shifts of PbSe are HSE06's own, on that build. They're how far the whole zone's edges move, against the mean potential, when the coupling is turned on. The spin–orbit shifts of SrZn₂As₂ are from r²SCAN in VASP.", "check_against_measurements": {"summary": "The valence offsets were compared with published measurements on 103 pairs, whatever face was measured, and the conduction offsets on 40, many of them derived from measured gaps. They were 0.91 and 0.93 eV off (root mean square). Half of the valence offsets were within 0.38 eV, but 19 missed by over 1 eV, and the worst by 3.9 eV. Sorted afterwards, those with a face that is said to be made neutral by a partly filled plane, or with a warning of a field, did no better than predicting no change, and those with a gap of over 6 eV were about 1.2 eV off. The work and the dipole are unchecked. About a fifth of the library was added after this comparison: most of its magnets, ordered alloys and semimetals, every crystal of over 24 atoms, and those with Pr, Nd or a noble gas.", "properties": {"valence offset": {"bar": "missed, with a mean error in a change of 0.92 eV, against a bar of 0.35 and 1.76 for predicting no change", "least_change_taken_as_resolved": "0.95 eV"}, "conduction offset": {"bar": "missed, with a mean error in a change of 0.70 eV, against a bar of 0.35 and 1.42 for predicting no change", "least_change_taken_as_resolved": "0.95 eV"}}}, "known_limit": "Our DFT code often warns that a k-mesh, which is shifted off Γ, lacks the crystal's symmetry. For 107 bulk crystals with that warning, the HSE06 gaps were within 0.1 eV of VASP's. Its effect on the slabs is untested.", "warnings": ["Nothing tests how far the two crystals would react in time, or whether this interface could be grown. Other faces, endings or oxygen contents can give very different values."], "caution": "Some of these results are doubtful; see the notes after them.", "substrate": {"formula": "SrZn2As2", "space_group": "P-3m1", "lattice_lengths_A": [4.202, 4.202, 7.247], "face": "(0001)", "cells_in_the_ending": 1, "outer_planes_before_relaxing": "Zn, As at 0.7 Å, Sr at 2.7 Å", "on_the_relaxed_bare_face": "each element's outermost atom lies at a depth of 0.0 Å for Zn, 0.4 Å for As and 2.5 Å for Sr", "hse06_gap_eV": 1.09, "r2scan_rvv10_gap_without_spin_orbit_coupling_eV": 0.73, "spin_orbit_coupling_included": true, "bare_ionisation_energy_eV": 4.72, "bare_electron_affinity_eV": 3.63}, "film": {"formula": "PbSe", "space_group": "Fm-3m", "lattice_lengths_A": [6.145, 6.145, 6.145], "face": "(111)", "cells_in_the_ending": 2, "outer_planes_before_relaxing": "Pb, Se₂ at 1.8 Å", "on_the_relaxed_bare_face": "each element's outermost atom lies at a depth of 0.0 Å for Pb and 1.3 Å for Se", "note": "The lattice lengths are the unstrained crystal's, and the bare levels the strained film's.", "hse06_gap_eV": 0.15, "r2scan_rvv10_gap_without_spin_orbit_coupling_eV": 0.57, "spin_orbit_coupling_included": true, "bare_ionisation_energy_eV": 3.97, "bare_electron_affinity_eV": 3.82}, "fit": "2 cells of PbSe(111) on 2 of SrZn₂As₂(0001), with [1-10] along [11-20], in 30.6 Å² and 68 atoms; the film is strained by −3.3% and −3.3% in the plane and +4.2% along its normal", "values": {"valence_offset_eV": 0.28, "conduction_offset_eV": -0.65, "work_of_separation_J_per_m2": 0.56, "shortest_distance_across_A": 2.59, "interface_dipole_eV": -0.46, "alignment": "straddling (type I), with the lower conduction edge in PbSe and the higher valence edge in PbSe"}, "standard_errors": {}, "definitions": {"valence_offset_eV": "The film's valence edge less the substrate's.", "conduction_offset_eV": "The film's conduction edge less the substrate's.", "work_of_separation_J_per_m2": "The energy to part the interface into two relaxed slabs, with the film still strained.", "shortest_distance_across_A": "The shortest distance between an atom of the substrate and one of the film.", "interface_dipole_eV": "How far joining raises the film's levels against the substrate's, from where a common vacuum level puts them."}, "search": ["the learned potential PET-MAD, with D3's dispersion, relaxed 32 placings, and has a work of separation of 0.60 J/m² for this one", "SrZn₂As₂ ends, before relaxing and in one cell of its face, in Zn, As at 0.7 Å, Sr at 2.7 Å", "PbSe(111) is made neutral by a partly filled outer plane, and ends, before relaxing and in 2 cells of its face, in Pb, Se₂ at 1.8 Å"], "other_endings": [], "bonding": "shortest distance across 2.59 Å (Se–Zn, the film's atom first); contacts within 1.17 times their covalent radii and 0.7 Å of both atoms' shortest: Se–Zn 3.3 per nm² at 2.59 Å, Pb–Zn 3.3 per nm² at 3.06 Å", "structure": {"cell_A": [[4.202, 0.0, 0.0], [0.0, 7.278, 0.0], [0.0, 0.0, 67.2]], "symbols": "Zn As Sr As Zn Zn As Sr As Zn Zn As Sr As Zn Zn As Sr As Zn Zn As Sr As Zn Zn As Sr As Zn Zn As Sr As Zn Zn As Sr As Zn Pb Se Se Pb Pb Se Se Pb Pb Se Se Pb Pb Se Se Pb Pb Se Se Pb Pb Se Se Pb Pb Se Se Pb", "substrate_atoms": 40, "positions_from_the_learned_potential_A": [[2.1, 1.21, 6.78], [4.2, 2.43, 7.13], [0.0, 0.0, 9.24], [2.1, 1.21, 11.21], [-0.0, 2.43, 11.93], [2.1, 1.21, 13.8], [-0.0, 2.43, 14.52], [0.0, 0.0, 16.49], [2.1, 1.21, 18.45], [-0.0, 2.43, 19.17], [2.1, 1.21, 21.04], [-0.0, 2.43, 21.76], [0.0, 0.0, 23.73], [2.1, 1.21, 25.7], [-0.0, 2.43, 26.42], [2.1, 1.21, 28.29], [4.2, 2.42, 29.02], [4.2, 7.24, 30.95], [2.1, 1.18, 32.95], [4.2, 2.4, 33.29], [4.2, 4.85, 6.78], [2.1, 6.06, 7.13], [2.1, 3.64, 9.24], [4.2, 4.85, 11.21], [2.1, 6.07, 11.93], [4.2, 4.85, 13.8], [2.1, 6.07, 14.52], [2.1, 3.64, 16.49], [4.2, 4.85, 18.45], [2.1, 6.07, 19.17], [4.2, 4.85, 21.04], [2.1, 6.07, 21.76], [2.1, 3.64, 23.73], [4.2, 4.85, 25.7], [2.1, 6.07, 26.42], [4.2, 4.85, 28.29], [2.1, 6.06, 29.0], [2.1, 3.68, 30.96], [4.2, 4.89, 33.09], [2.1, 6.18, 33.9], [4.2, 4.68, 60.42], [4.2, 2.4, 58.86], [2.1, 5.99, 59.02], [4.2, 7.21, 56.95], [2.1, 3.55, 57.16], [4.2, 4.84, 55.14], [2.1, 1.14, 55.24], [4.19, 2.38, 53.34], [2.09, 6.02, 53.34], [4.19, 7.23, 51.49], [2.09, 3.59, 51.49], [4.19, 4.81, 49.64], [2.09, 1.17, 49.64], [4.19, 2.38, 47.79], [2.09, 6.02, 47.79], [4.19, 7.23, 45.94], [2.09, 3.59, 45.94], [4.19, 4.81, 44.09], [2.09, 1.17, 44.09], [4.19, 2.38, 42.24], [2.09, 6.02, 42.24], [4.19, 7.21, 40.48], [2.09, 3.61, 40.38], [4.2, 4.89, 38.34], [2.1, 1.16, 38.71], [4.2, 2.28, 36.88], [2.09, 6.12, 36.52], [2.1, 3.5, 35.34]], "relaxed_positions_A": [[2.1, 1.21, 6.78], [4.2, 2.43, 7.13], [0.0, 0.0, 9.24], [2.1, 1.21, 11.21], [0.0, 2.43, 11.93], [2.1, 1.21, 13.8], [0.0, 2.43, 14.52], [0.0, 0.0, 16.49], [2.1, 1.21, 18.45], [0.0, 2.43, 19.17], [2.1, 1.21, 21.04], [0.0, 2.43, 21.76], [0.0, 0.0, 23.73], [2.1, 1.21, 25.7], [0.0, 2.43, 26.42], [2.1, 1.21, 28.29], [4.2, 2.42, 29.02], [4.2, 7.23, 30.96], [2.1, 1.18, 32.96], [4.2, 2.4, 33.31], [4.2, 4.85, 6.78], [2.1, 6.06, 7.13], [2.1, 3.64, 9.24], [4.2, 4.85, 11.21], [2.1, 6.07, 11.93], [4.2, 4.85, 13.8], [2.1, 6.07, 14.52], [2.1, 3.64, 16.49], [4.2, 4.85, 18.45], [2.1, 6.07, 19.17], [4.2, 4.85, 21.04], [2.1, 6.07, 21.76], [2.1, 3.64, 23.73], [4.2, 4.85, 25.7], [2.1, 6.07, 26.42], [4.2, 4.85, 28.29], [2.1, 6.06, 29.0], [2.1, 3.68, 30.96], [4.2, 4.88, 33.1], [2.1, 6.18, 33.92], [4.2, 4.69, 60.41], [4.2, 2.42, 58.86], [2.1, 6.0, 59.02], [4.2, 7.23, 56.95], [2.1, 3.56, 57.16], [4.2, 4.86, 55.13], [2.1, 1.15, 55.23], [4.2, 2.4, 53.33], [2.1, 6.04, 53.33], [4.2, 7.25, 51.48], [2.1, 3.61, 51.48], [4.2, 4.82, 49.63], [2.1, 1.18, 49.63], [4.2, 2.4, 47.78], [2.1, 6.04, 47.78], [4.2, 7.25, 45.93], [2.1, 3.61, 45.93], [4.2, 4.82, 44.09], [2.1, 1.18, 44.09], [4.2, 2.4, 42.24], [2.1, 6.04, 42.24], [4.2, 7.22, 40.47], [2.1, 3.63, 40.35], [4.2, 4.9, 38.36], [2.1, 1.16, 38.73], [4.2, 2.27, 36.9], [2.1, 6.14, 36.51], [2.1, 3.49, 35.38]], "largest_force_eV_per_A": 0.078}, "notes_on_the_results": {"warnings": ["PbSe's bare levels, and so the dipole, are those of its partly filled plane, and may be far from a real surface's. So may the line-up, where the crystals hardly bond.", "Spin–orbit coupling may close or invert PbSe's gap, so its edges may be out by a few tenths of an eV.", "The comparison with measurements had no search of the whole zone, and took every spin–orbit shift from r²SCAN, so it doesn't test how the edges of PbSe are found here."]}, "run_times": ["structure search with the learned potential PET-MAD and D3 (68 atoms): 136 s on 16 vCPUs (AMD EPYC).", "r²SCAN+rVV10 potentials and edges of a bulk crystal in our DFT code, 2 runs (2 to 5 atoms): 4 to 5 s each on 16 vCPUs (AMD EPYC).", "HSE06 band edges of a bulk crystal in our DFT code, 2 runs (2 to 5 atoms): 6 to 7 s each on 16 vCPUs (AMD EPYC).", "r²SCAN+rVV10 relaxation of a slab in our DFT code, 3 runs (28 to 68 atoms): 32 to 107 s each on 16 vCPUs (AMD EPYC).", "r²SCAN+rVV10 single point of a slab in our DFT code, 3 runs (28 to 68 atoms): 28 to 183 s each on 16 vCPUs (AMD EPYC, Intel Xeon).", "HSE06 band edges of SrZn₂As₂, at listed points and over the zone, in our DFT code (5 atoms): 10 s on 16 vCPUs (AMD EPYC).", "HSE06 band edges of PbSe, at listed points and over the zone, in our DFT code (2 atoms): 9 s on 16 vCPUs (Intel Xeon).", "HSE06 band edges of PbSe over the zone, without and with spin–orbit coupling, each started from r²SCAN, in our DFT code (2 atoms): 41 s on 16 vCPUs (Intel Xeon)."]}